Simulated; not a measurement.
{"series": "Adsorption of the compounds SiX4 on fluorinated bixbyite Y₂O₃(111), with 3.1 bridging F per nm², beyond DFT", "what_changes": "the ligands", "about": "These values are gathered from the members' own records, and the series may have further members that aren't given here. A pair of members is compared in the methods that have both. The methods disagree on it if two put it in opposite orders, each by more than any stated margin, and it's otherwise too close to tell if one is within that margin. Signs are counted likewise. A percentage is null where the mean size is within the margin. Agreement between methods doesn't show that they're right.", "quantities": [{"quantity": "adsorption energy, in eV", "methods_and_checks": ["Plane-wave PAW DFT, with one adsorbate in a periodic slab's cell. A learned potential proposed the poses, r²SCAN+rVV10 relaxed the best, and the other functionals took its lowest structure, which they relaxed again on metals and left as it was elsewhere, so another form may be lower in them. Each value is for the lowest structure found in which the adsorbate stays whole, counted from the clean slab and the free adsorbate, and is negative for binding. A member that reacted in every start, or in effect in its lowest structure, is missing. Reactions weren't searched for and no barrier was calculated, so a member with no remark on a lower product may be only metastable too. Members can also differ in their cell, as each one's coverage shows, and unlike surfaces in their slab's thickness and in how fully they're ended. The methods beyond DFT are single points on r²SCAN+rVV10's structures. The RPA takes the whole slab and PBEsol's orbitals, and rSE adds renormalised single excitations. A CCSD(T)-corrected value is RPA+rSE's on the slab, or failing that r²SCAN+rVV10's, plus CCSD(T)'s difference from it on a capped cluster."], "members": [{"member": "SiH4", "note": "0.5 per nm²; Si bonded to the surface's O at 1.80 Å; in r²SCAN+rVV10 its class is unchecked against measurements; in RPA+rSE its class is unchecked against measurements", "RPA+rSE": -0.58, "RPA": -0.43, "r²SCAN+rVV10": -0.67, "rev-vdW-DF2": -0.41, "RPBE-D3": -0.18, "HSE06-D3": -0.79, "ωB97M-V": -0.64}, {"member": "SiCl4", "note": "0.5 per nm²; Si bonded to the surface's O at 1.64 Å; the search also met a lower product of a reaction, at -3.27 eV in r²SCAN+rVV10; in r²SCAN+rVV10 its class is unchecked against measurements; in RPA+rSE its class is unchecked against measurements", "RPA+rSE": -1.63, "RPA": -1.41, "r²SCAN+rVV10": -1.72, "rev-vdW-DF2": -1.36, "RPBE-D3": -0.99, "HSE06-D3": -1.93, "ωB97M-V": -1.79}], "agreement": {"margin": 0.05, "all methods": {"on_each_member's_sign": {"agree": 2, "disagree": 0}, "on_each_pair's_order": {"agree": 1, "disagree": 0}}, "RPA against RPA+rSE": {"on_each_member's_sign": {"agree": 2, "disagree": 0}, "on_each_pair's_order": {"agree": 1, "disagree": 0}, "mean_difference": 0.185, "mean_absolute_difference_as_percent_of_the_mean_size": 16.7, "mean_absolute_difference_in_changes_between_members_as_percent_of_their_mean_size": 6.7}, "r²SCAN+rVV10 against RPA+rSE": {"on_each_member's_sign": {"agree": 2, "disagree": 0}, "on_each_pair's_order": {"agree": 1, "disagree": 0}, "mean_difference": -0.09, "mean_absolute_difference_as_percent_of_the_mean_size": 8.1, "mean_absolute_difference_in_changes_between_members_as_percent_of_their_mean_size": 0.0}, "rev-vdW-DF2 against RPA+rSE": {"on_each_member's_sign": {"agree": 2, "disagree": 0}, "on_each_pair's_order": {"agree": 1, "disagree": 0}, "mean_difference": 0.22, "mean_absolute_difference_as_percent_of_the_mean_size": 19.9, "mean_absolute_difference_in_changes_between_members_as_percent_of_their_mean_size": 9.5}, "RPBE-D3 against RPA+rSE": {"on_each_member's_sign": {"agree": 2, "disagree": 0}, "on_each_pair's_order": {"agree": 1, "disagree": 0}, "mean_difference": 0.52, "mean_absolute_difference_as_percent_of_the_mean_size": 47.1, "mean_absolute_difference_in_changes_between_members_as_percent_of_their_mean_size": 22.9}, "HSE06-D3 against RPA+rSE": {"on_each_member's_sign": {"agree": 2, "disagree": 0}, "on_each_pair's_order": {"agree": 1, "disagree": 0}, "mean_difference": -0.255, "mean_absolute_difference_as_percent_of_the_mean_size": 23.1, "mean_absolute_difference_in_changes_between_members_as_percent_of_their_mean_size": 8.6}, "ωB97M-V against RPA+rSE": {"on_each_member's_sign": {"agree": 2, "disagree": 0}, "on_each_pair's_order": {"agree": 1, "disagree": 0}, "mean_difference": -0.11, "mean_absolute_difference_as_percent_of_the_mean_size": 10.0, "mean_absolute_difference_in_changes_between_members_as_percent_of_their_mean_size": 9.5}}}]}